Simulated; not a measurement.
{"formula": "YNi4Ga", "space_group": "Cmmm", "property": "orbital make-up of the electronic states", "method": {"name": "r²SCAN, with Löwdin's projections of the states", "program": "our DFT code", "known_error": "In our tests on 61 crystals, our DFT code and VASP agreed within 0.05 eV on a centre and 1 point on a share nine times in ten, but another choice of orbitals often changes a share by 10 to 60% of itself, and typically moves a centre by 0.1 eV, or by 0.3 for an early metal's d and 0.7 for a metal's p."}, "notes": ["Our DFT code projects the states on free atoms' orbitals, made orthogonal by Löwdin's method, and our own script averages over energy, so counts and shares are approximate.", "A shell's centre is the mean energy of the middle 80% of its filled states, over all its element's atoms, and its marks are the means around their 10% and 90% points. Its count includes its share of the bonds, so a formally empty shell has one too.", "Energies are from the Fermi level, and states are counted down to −12 eV, or −17 for Y 4d, Ga 4s and Ga 4p. A shell may have gaps between its marks, so its centre is a mean and needn't be a level. Weight in a distant band can pull a mark far out, and the centre too.", "Densities of states are of both spins, and are converged to about 5%, except beside narrow peaks and in dips. Those at the Fermi level are averaged over about 0.1 eV, so beside a steep edge they take in its tail.", "The rest of the states lies in shells that aren't named, such as most elements' outer s, or in no orbital, as between the atoms. Most metals' empty p shells aren't projected on, so their neighbours' counts and shares take in part of that weight.", "The d shell of Y is wide enough to take in part of the neighbours' states, so its weight in the filled states and at the Fermi level can be too high."], "values": {"filled_shells": {"Y 4d": {"electrons_per_atom": 2.2, "centre_eV": -2.78, "lower_mark_eV": -6.0, "upper_mark_eV": -0.6}, "Ni 3d": {"electrons_per_atom": 8.9, "centre_eV": -1.88, "lower_mark_eV": -3.4, "upper_mark_eV": -0.7}, "Ga 4s": {"electrons_per_atom": 1.2, "centre_eV": -7.54, "lower_mark_eV": -9.0, "upper_mark_eV": -3.2}, "Ga 4p": {"electrons_per_atom": 2.6, "centre_eV": -3.67, "lower_mark_eV": -5.8, "upper_mark_eV": -1.2}}, "states_at_the_fermi_level_per_eV_per_atom": 0.47, "mean_states_per_eV_per_atom_in_ranges_from_the_fermi_level": {"−1.5 to 0 eV": 1.72, "−0.3 to 0 eV": 0.56, "0 to 0.3 eV": 0.58, "0 to 1.5 eV": 0.58}, "shares_at_the_fermi_level_percent": {"Ni 3d": 66, "Y 4d": 12, "Ga 4p": 8, "Ga 4s": 1, "the rest": 13}, "states_at_the_fermi_level_per_eV_per_atom_of_its_element": {"Y 4d": 0.33, "Ni 3d": 0.47, "Ga 4s": 0.041, "Ga 4p": 0.24}}, "structure": {"cell": {"a": 4.954, "b": 8.396, "c": 3.975}, "sites": [["Y", "2a", 0, 0, 0], ["Ni", "4f", 0.25, 0.25, 0.5], ["Ni", "4i", 0, 0.3304, 0], ["Ga", "2c", 0.5, 0, 0.5]], "relaxed_in": "r²SCAN", "starting_structure": "a guess, made by putting other elements into another crystal's structure, and relaxing or resizing it with learned potentials"}, "ground_state": {"method": "r²SCAN", "program": "our DFT code", "energy_above_hull_meV_per_atom": 0, "magnetic_order": "none"}, "notes_on_the_results": {"notes": ["Within 1.5 eV of the Fermi level the density of states, per eV and atom and averaged over about 0.1 eV, is highest (3.76) at −0.95 eV. It stays above half of that from −1.23 to −0.63 eV. Within 1.5 eV of the Fermi level it is lowest (0.41) at the upper end of that range."]}, "run_times": {"this_property": ["Our DFT code, r²SCAN single point with density of states (6 atoms, 576 k-points, 3,825-point k-mesh for the density of states): 17 s on 16 vCPUs (AMD EPYC)."]}}